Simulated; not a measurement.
{"series": "Adsorption of the compounds MBr4 on Si₀.₅Ge₀.₅(100)-(2×1), with one H on each dimer atom", "what_changes": "the central atom M", "about": "These values are gathered from the members' own records, and the series may have further members that aren't given here. A pair of members is compared in the methods that have both. The methods disagree on it if two put it in opposite orders, each by more than any stated margin, and it's otherwise too close to tell if one is within that margin. Signs are counted likewise. A percentage is null where the mean size is within the margin. Agreement between methods doesn't show that they're right.", "quantities": [{"quantity": "adsorption energy, in eV", "methods_and_checks": ["Plane-wave PAW DFT, with one adsorbate in a periodic slab's cell. A learned potential proposed the poses, r²SCAN+rVV10 relaxed the best, and the other functionals took its lowest structure, which they relaxed again on metals and left as it was elsewhere, so another form may be lower in them. Each value is for the lowest structure found in which the adsorbate stays whole, counted from the clean slab and the free adsorbate, and is negative for binding. A member that reacted in every start, or in effect in its lowest structure, is missing. Reactions weren't searched for and no barrier was calculated, so a member with no remark on a lower product may be only metastable too. Members can also differ in their cell, as each one's coverage shows, and unlike surfaces in their slab's thickness and in how fully they're ended."], "members": [{"member": "SiBr4", "note": "0.8 per nm²; no bond to the surface; its class is unchecked against measurements", "r²SCAN+rVV10": -0.38, "rev-vdW-DF2": -0.36, "RPBE-D3": -0.41, "HSE06-D3": -0.62, "ωB97M-V": -0.51}, {"member": "TiBr4", "note": "0.8 per nm²; no bond to the surface; its class is unchecked against measurements", "r²SCAN+rVV10": -0.42, "rev-vdW-DF2": -0.38, "RPBE-D3": -0.5, "HSE06-D3": -0.67, "ωB97M-V": -0.53}, {"member": "HfBr4", "note": "0.8 per nm²; Hf bonded to the surface's H at 2.27 Å; its class is unchecked against measurements", "r²SCAN+rVV10": -0.53, "rev-vdW-DF2": -0.47, "RPBE-D3": -0.56, "HSE06-D3": -0.82, "ωB97M-V": -0.65}], "agreement": {"margin": 0.05, "all methods": {"on_each_member's_sign": {"agree": 3, "disagree": 0}, "on_each_pair's_order": {"agree": 2, "disagree": 0, "too_close_to_tell": 1}}, "rev-vdW-DF2 against r²SCAN+rVV10": {"on_each_member's_sign": {"agree": 3, "disagree": 0}, "on_each_pair's_order": {"agree": 2, "disagree": 0, "too_close_to_tell": 1}, "mean_difference": 0.04, "mean_absolute_difference_as_percent_of_the_mean_size": 9.0, "mean_absolute_difference_in_changes_between_members_as_percent_of_their_mean_size": 26.7}, "RPBE-D3 against r²SCAN+rVV10": {"on_each_member's_sign": {"agree": 3, "disagree": 0}, "on_each_pair's_order": {"agree": 2, "disagree": 0, "too_close_to_tell": 1}, "mean_difference": -0.0467, "mean_absolute_difference_as_percent_of_the_mean_size": 10.5, "mean_absolute_difference_in_changes_between_members_as_percent_of_their_mean_size": 33.3}, "HSE06-D3 against r²SCAN+rVV10": {"on_each_member's_sign": {"agree": 3, "disagree": 0}, "on_each_pair's_order": {"agree": 2, "disagree": 0, "too_close_to_tell": 1}, "mean_difference": -0.26, "mean_absolute_difference_as_percent_of_the_mean_size": 58.6, "mean_absolute_difference_in_changes_between_members_as_percent_of_their_mean_size": 33.3}, "ωB97M-V against r²SCAN+rVV10": {"on_each_member's_sign": {"agree": 3, "disagree": 0}, "on_each_pair's_order": {"agree": 2, "disagree": 0, "too_close_to_tell": 1}, "mean_difference": -0.12, "mean_absolute_difference_as_percent_of_the_mean_size": 27.1, "mean_absolute_difference_in_changes_between_members_as_percent_of_their_mean_size": 13.3}}}]}